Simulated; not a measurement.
{"reaction": "Ru(CH3)Cp(CO)2 + GeH4 → RuHCp(CO)2 + GeH3CH3", "what": "Exchange of ligands in the gas: CH3 on Ru changes places with H on the Ge of GeH4.", "abbreviations": {"Cp": "cyclopentadienyl, C5H5"}, "about": "One reaction of two uncharged molecules in the gas. The first is a precursor for atomic layer or chemical vapour deposition, a fragment of one or the product of its earlier exchanges, and the other a co-reactant, etchant, by-product or radical that it may meet. Such reactions run where doses overlap, and are only analogues of those on a surface. The reaction was listed by rule, so the same pair may react faster in another way, and its molecules may never have been made. Each is taken as a monomer, though some, such as BH3 and many of Al's, dimerise. Formulas show which atoms are joined, and no multiple bonds.", "method": {"program": "PySCF 2.15.1, in Gaussian basis sets with density fitting. Elements beyond Kr have scalar-relativistic core potentials, and lighter ones no relativity.", "search": "The learned potential OrbMol-v2 searched each molecule's shapes, conformers and spins. It sought the path from random guesses with the bonds half made, and by drawing the free molecules together, and followed each saddle down on both sides. Isomers of one complex are taken to interconvert freely.", "structures": "The lowest few forms of each molecule and the lowest path's saddles were relaxed in ωB97X-D3(BJ), in def2-TZVP with def2-SVP on C and H. So were that path's intermediates, and the reactants' complex and the deepest one where the potential binds them by over 34 kJ/mol, in one whole spin. That functional also gave the harmonic vibrations (by finite differences), the dipoles, the Mayer bond orders and the Hirshfeld charges, whose free atoms are spherical, spin-restricted Hartree–Fock ones.", "energies": "Single points on those structures in def2-TZVPD, with no counterpoise correction. ωB97M-V is the main method, and each molecule has the spin that is lowest in it. Open shells are unrestricted, and so is a singlet saddle, pair's complex or molecule with a partly filled d shell, where ωB97X-D3(BJ) finds that lower. Those states were tested for stability only in that functional, from which the others start. The d⁰ molecules of Cr, Ru and Os were tested too, unless a doubt says otherwise, but are taken as open shells only where all four functionals prefer that by 8 kJ/mol or more, since exact exchange favours it. Other singlet molecules are restricted and untested. r²SCAN has no exact exchange, and usually puts barriers too low. Spin–orbit coupling is left out, but for the levels of free O, OH and halogen atoms, which are from separate first-order PBE0 runs in our DFT code.", "thermal_terms": "Ideal gases at 1 bar, of rigid rotors with unscaled harmonic vibrations, each in one conformer. The entropy of modes under about 100 cm⁻¹ is damped by Grimme's formula. All the methods share these terms.", "rates": "Transition-state theory from the free reactants over each saddle, with Eckart's tunnelling. That is in series with their meeting, as hard spheres 5 Å across, and with the products' parting, by detailed balance with such a meeting (or for a single product, with its falling apart at kT/h). They're forward rates, in the limit of high pressure, with any complex in a steady state. An error of 10 kJ/mol changes one eightfold at 300 °C. The shared entropies' error can be tenfold too, and isn't in the spread."}, "known_errors": ["Against measurements on small molecules, ωB97M-V missed three of our five marks. Its reaction enthalpies are off by 7 kJ/mol on average (8%) in 27 cases with no transition metal, which passed, and by 20 (24%) in 14 with one, which missed. Its 16 rates of abstraction are off threefold on average, which passed. Its 12 other rates are off twentyfold, and their changes between like cases by 106%, which missed. The worst are its only two of transition metals: Ti(NMe2)4 with NH3 is ten million times too slow, for no known reason, and Fe(CO)4 with H2, which changes spin, 20,000 times too fast. Its 20 activation energies are off by 7 kJ/mol (42%), which missed. In that order CCSD(T), which lacks that Ti case, is off by 6%, 16%, elevenfold, eightfold and 21%. Four more cases have no calculated rate. Nearly all the rates are of silanes and germanes, and none is of Mo, W, Ru, Rh or Ir, nor of an exchange between centres, a silylation, an addition to an oxo or a transfer of O.", "In 47 random cases with a rate, most of them small, a separate search from other random starts gave one over ten times higher in 1 (2%), by 300,000 times, and over ten times lower in 2.", "DFT refines only the potential's lowest saddle for a stage, unless that fails. "], "molecules": {"Ru(CH3)Cp(CO)2": {"spin": "singlet", "reacting_bonds": ["Ru–C 2.12 Å, order 0.94"], "charges_e": ["Ru +0.33"], "dipole_D": 3.07, "symmetry_number": 1}, "GeH4": {"spin": "singlet", "reacting_bonds": ["Ge–H 1.53 Å, order 0.96"], "charges_e": ["Ge +0.24"], "dipole_D": 0.0, "symmetry_number": 12}, "RuHCp(CO)2": {"spin": "singlet", "reacting_bonds": ["Ru–H 1.58 Å, order 0.82"], "charges_e": ["Ru +0.26"], "dipole_D": 3.16, "symmetry_number": 1}, "GeH3CH3": {"spin": "singlet", "reacting_bonds": ["Ge–C 1.95 Å, order 1.06"], "charges_e": ["Ge +0.28"], "dipole_D": 0.73, "symmetry_number": 3}}, "reaction_enthalpy_at_298_K_kJ_mol": {"ωB97M-V": -56.4, "PW6B95-D3(BJ)": -54.0, "PBE0-D3(BJ)": -56.7, "r²SCAN-D4": -53.7, "range": "3.0 kJ/mol, 5% of their mean size", "signs": "agree"}, "of_which_zero_point_kJ_mol": 2.3, "reaction_entropy_at_298_K_J_mol_K": 19.2, "ωB97M-V_reaction_free_energy_at_1_bar_kJ_mol": {"100 °C": -63.7, "200 °C": -65.7, "300 °C": -67.7, "400 °C": -69.7}, "paths": [{"whole_spin": "singlet", "tries": 272, "path": "The lowest found. A lower one may exist.", "stages": [{"saddle_between": "the reactants' complex and an intermediate that of the reacting bonds has only the old Ru–C and the new Ru–H, by descents on the potential, whose saddle is like this one", "imaginary_mode_cm-1": "147i", "enthalpy_over_the_free_reactants_at_298_K_kJ_mol": {"ωB97M-V": 194.3, "PW6B95-D3(BJ)": 186.3, "PBE0-D3(BJ)": 177.0, "r²SCAN-D4": 169.4, "range": "24.9 kJ/mol, 14% of their mean size", "signs": "agree"}, "of_which_zero_point_kJ_mol": 2.7, "entropy_at_298_K_J_mol_K": -146.1, "parting": ["Ru–C 2.16 Å, order 0.85", "Ge–H 1.97 Å, order 0.18"], "forming": ["Ru–H 1.57 Å, order 0.71", "Ge–C 2.80 Å, order 0.15"], "other_bonds_between_the_two": ["Ru–Ge 2.49 Å, order 0.71"], "charge_on_the_first_reactants_atoms_e": -0.01, "structure_Å": "Ru 0.00 0.00 0.00; C -2.11 0.34 -0.33; H -2.77 -0.07 0.45; H -2.15 1.44 -0.27; H -2.50 0.05 -1.31; C -2.11 0.80 2.72; H -3.17 0.93 2.95; C -1.23 1.83 2.30; H -1.49 2.89 2.17; C 0.04 1.28 2.06; H 0.96 1.87 1.97; C -0.06 -0.15 2.25; H 0.77 -0.78 2.57; C -1.41 -0.39 2.70; H -1.82 -1.38 2.95; C 1.93 0.23 0.16; O 3.06 0.36 0.21; C 0.02 0.21 -1.87; O 0.01 0.31 -3.01; Ge -1.04 -2.24 -0.34; H -1.12 -2.95 1.01; H -0.18 -3.14 -1.27; H -2.43 -2.17 -0.98; H 0.72 -1.39 -0.09"}, {"saddle_between": "an intermediate that of the reacting bonds has only the old Ru–C and the new Ru–H and the products' complex, by descents in DFT", "imaginary_mode_cm-1": "61i", "enthalpy_over_the_free_reactants_at_298_K_kJ_mol": {"ωB97M-V": 184.6, "PW6B95-D3(BJ)": 179.8, "PBE0-D3(BJ)": 170.4, "r²SCAN-D4": 167.1, "range": "17.5 kJ/mol, 10% of their mean size", "signs": "agree"}, "of_which_zero_point_kJ_mol": 4.3, "entropy_at_298_K_J_mol_K": -153.0, "parting": ["Ru–C 2.17 Å, order 0.63", "Ge–H 2.42 Å, order 0.07"], "forming": ["Ru–H 1.55 Å, order 0.85", "Ge–C 2.29 Å, order 0.48"], "other_bonds_between_the_two": ["Ru–Ge 2.54 Å, order 0.52"], "charge_on_the_first_reactants_atoms_e": -0.02, "structure_Å": "Ru 0.00 0.00 0.00; C -1.44 1.62 0.21; H -1.50 2.50 -0.44; H -2.37 1.44 0.75; H -0.66 1.85 0.98; C -2.59 -1.34 1.02; H -3.14 -1.84 0.22; C -3.12 -0.51 1.98; H -4.17 -0.19 2.05; C -2.07 -0.12 2.88; H -2.18 0.55 3.74; C -0.90 -0.73 2.48; H 0.06 -0.69 3.01; C -1.16 -1.47 1.25; H -0.69 -2.45 1.07; C 1.48 -1.14 0.40; O 2.35 -1.84 0.62; C 1.02 1.15 -1.11; O 1.63 1.80 -1.83; Ge -2.00 0.27 -1.55; H 0.01 -1.02 -1.16; H -1.50 1.15 -2.71; H -2.09 -1.18 -2.04; H -3.43 0.69 -1.19"}], "lowest_complexes_found": [{"what": "an intermediate that of the reacting bonds has only the old Ru–C and the new Ru–H", "enthalpy_over_the_free_reactants_at_298_K_kJ_mol": {"ωB97M-V": 178.6, "PW6B95-D3(BJ)": 171.3, "PBE0-D3(BJ)": 163.8, "r²SCAN-D4": 159.4, "range": "19.2 kJ/mol, 11% of their mean size", "signs": "agree"}, "entropy_at_298_K_J_mol_K": -141.7, "parting": ["Ru–C 2.19 Å, order 0.78", "Ge–H 2.08 Å, order 0.14"], "forming": ["Ru–H 1.56 Å, order 0.77", "Ge–C 2.56 Å, order 0.25"], "other_bonds_between_the_two": ["Ru–Ge 2.48 Å, order 0.65"], "charge_on_the_first_reactants_atoms_e": 0.01}]}], "rates": {"°C": [100, 200, 300, 400], "log10_rate_constant_cm3_per_molecule_and_s": {"ωB97M-V": [-41.3, -35.5, -31.7, -28.9], "PW6B95-D3(BJ)": [-40.3, -34.7, -31.0, -28.4], "PBE0-D3(BJ)": [-39.0, -33.7, -30.2, -27.7], "r²SCAN-D4": [-38.1, -33.0, -29.6, -27.3], "range": [3.2, 2.5, 2.1, 1.6]}, "ωB97M-V_log10_chance_per_collision": [-31.8, -26.0, -22.2, -19.5], "ωB97M-V_limited_at_300_°C_by": "a saddle", "ωB97M-V_tunnelling_factor_at_the_highest_saddle": [1.0, 1.0, 1.0, 1.0]}, "doubts": ["Some of these results are doubtful; see the notes after them."], "notes_on_the_results": {"doubts": ["On the potential the singlet saddle's descent towards the reactants stops in a strained form, about 171 kJ/mol over them. The way between the two wasn't sought, so the barrier may be higher.", "Only one of the two searches found the lowest saddle, and it found no other near it. So this pair's saddles are easily missed, and a far lower one may exist."]}, "run_times": ["search over shapes, conformers and spins, with the learned potential OrbMol-v2, 4 runs (5 to 19 atoms): 10 to 166 s each on 4 vCPUs (AMD EPYC, Intel Xeon).", "ωB97X-D3(BJ) relaxations and vibrations, and single points in four functionals, in PySCF, 2 runs (16 to 19 atoms): 1,424 to 2,860 s each on 8 vCPUs (AMD EPYC).", "ωB97X-D3(BJ) relaxations and vibrations, and single points in four functionals, in PySCF, 2 runs (5 to 8 atoms): 24 to 82 s each on 4 vCPUs (AMD EPYC, Intel Xeon).", "search for a reaction's path, with the learned potential OrbMol-v2, 2 runs (24 atoms): 649 to 1,966 s each on 16 vCPUs (Intel Xeon).", "ωB97X-D3(BJ) saddle search and vibrations, and single points in four functionals, in PySCF, 2 runs (24 atoms): 2,390 to 5,905 s each on 16 vCPUs (AMD EPYC).", "ωB97X-D3(BJ) relaxation of a complex, its vibrations, and single points in four functionals, in PySCF (24 atoms): 2,859 s on 16 vCPUs (Intel Xeon)."]}